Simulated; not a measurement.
{"formula": "Fr2Al2Sb2O7", "space_group": "P-3m1", "property": "orbital make-up of the electronic states", "method": {"name": "r²SCAN, with Löwdin's projections of the states", "program": "our DFT code", "known_error": "In our tests on 61 crystals, our DFT code and VASP agreed within 0.05 eV on a centre and 1 point on a share nine times in ten, but another choice of orbitals often changes a share by 10 to 60% of itself, and typically moves a centre by 0.1 eV, or by 0.3 for an early metal's d and 0.7 for a metal's p."}, "notes": ["Our DFT code projects the states on free atoms' orbitals, made orthogonal by Löwdin's method, and our own script averages over energy, so counts and shares are approximate.", "A shell's centre is the mean energy of the middle 80% of its filled states, over all its element's atoms, and its marks are the means around their 10% and 90% points. Its count includes its share of the bonds, so a formally empty shell has one too.", "What a shell has below the lowest energy that is counted, as in the 2s bands of N, O and F, is left out, so its count can be short.", "Energies are from the valence-band top, and states are counted down to −12 eV, or −17 for Sb 5s. A shell may have gaps between its marks, so its centre is a mean and needn't be a level. Weight in a distant band can pull a mark far out, and the centre too.", "The shares of the highest filled and the lowest empty state are means over any states that are degenerate with them. Those within 0.3 eV can differ, since a flatter band nearby can outweigh that state.", "The rest of the states lies in shells that aren't named, such as most elements' outer s, or in no orbital, as between the atoms. Most metals' empty p shells aren't projected on, so their neighbours' counts and shares take in part of that weight.", "These states are calculated without spin–orbit coupling, which would split Sb 5p.", "The remaining notes are on the crystal's structure and ground state.", "Nearly all the compounds of Fr from which the hull is built are copies of like elements' compounds, so a missing competing phase is likelier than usual.", "The gap in r²SCAN is typically 20 to 30% too narrow, by our tests."], "structure": {"cell": {"a": 5.739, "c": 9.33}, "sites": [["Fr", "2d", "1/3", "2/3", 0.3953], ["Al", "2c", 0, 0, 0.1829], ["Sb", "2d", "1/3", "2/3", 0.8592], ["O", "1a", 0, 0, 0], ["O", "6i", 0.1668, 0.8332, 0.7473]], "relaxed_in": "r²SCAN", "starting_structure": "a guess, made by putting other elements into another crystal's structure, with its cell estimated from like compounds, by learned potentials and a fit to DFT's volumes"}, "values": {"filled_shells": {"Al 3p": {"electrons_per_atom": 0.7, "centre_eV": -3.08, "lower_mark_eV": -5.7, "upper_mark_eV": -1.3}, "Sb 5s": {"electrons_per_atom": 1.4, "centre_eV": -5.56, "lower_mark_eV": -7.8, "upper_mark_eV": -0.1}, "Sb 5p": {"electrons_per_atom": 1.6, "centre_eV": -2.72, "lower_mark_eV": -4.4, "upper_mark_eV": -0.1}, "O 2p": {"electrons_per_atom": 5.2, "centre_eV": -2.06, "lower_mark_eV": -5.0, "upper_mark_eV": -0.4}}, "shares_within_0.3_eV_of_the_valence_band_top_percent": {"O 2p": 56, "Sb 5p": 20, "Sb 5s": 18, "Al 3p": 1, "the rest": 5}, "shares_within_0.3_eV_of_the_conduction_band_bottom_percent": {"Sb 5p": 59, "O 2p": 18, "Al 3p": 1, "the rest": 22}, "shares_of_the_highest_filled_state_percent": {"O 2p": 55, "Sb 5p": 21, "Sb 5s": 19, "Al 3p": 1, "the rest": 5}, "shares_of_the_lowest_empty_state_percent": {"Sb 5p": 60, "O 2p": 16, "the rest": 24}}, "ground_state": {"method": "r²SCAN", "program": "our DFT code", "energy_above_hull_meV_per_atom": 0, "magnetic_order": "none"}, "run_times": {"this_property": ["Our DFT code, r²SCAN single point with density of states (13 atoms, 75 k-points, 726-point k-mesh for the density of states): 9 s on 16 vCPUs (AMD EPYC)."]}}